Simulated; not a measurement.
{"film": "amorphous Ga–Zn oxide (Ga:Zn = 1:5)", "defect": "one F in place of an O", "series": "F atoms in place of O in amorphous Ga–Zn oxide (Ga:Zn = 1:5), from site to site", "method": "Plane-wave PAW DFT in our DFT code, at the one k-point (¼, ¼, ¼) and at the film's own fixed lattice. r²SCAN found the structures, with the middle of a smooth cutoff at 330 eV in the searches and then at 540 eV. HSE06, DD-PBE0 and HISS are single points at those structures, at 510 eV. DD-PBE0 has 1/ε∞ = 0.288 of exact exchange, by the film's calculated ε∞, and HISS is a double range-separated hybrid. An even number of electrons was relaxed without spin, and then tested for a lower magnetic state in r²SCAN, but not in the hybrids. \"HSE06, relaxed\" is no single point, but has each structure converged again in HSE06. At each charge DFT relaxed starting structures about the site. Where a first round of those gave a form of the wanted sort, with an even number of electrons, a learned potential proposed more. The lowest form of that sort was taken, which needn't be the lowest in the cell. Where hops were searched, it then settled, step by step, into any lower minimum that it reaches with its charge kept, either over less than 0.2 eV or, if that minimum is no hop away, by a way no higher than its lowest hop. The film wasn't annealed about it. At +1 it's the ion F⁻ at the chosen O's site, or within 2.5 Å of it. At −1, r²SCAN searched for a form that traps two further electrons on metals, of which one lies within 4.2 Å of that site or of the ion. Where there is none, or the level (+1/−1) lies over the conduction edge, it's a shallow donor as far as this search shows, and any such trap is at most metastable. Its starts had the ion at or beside its site, so that form and level are for an ion that has had no time to diffuse away. Parting into a neutral vacancy and a distant ion is often lower, and is estimated apart, where both were calculated. That adds the vacancy's formation energy to that of the added ion that is its cell's lowest in r²SCAN, with no interaction or barrier. Charge 0 wasn't searched, since all three traps of one electron that we tested gave it to the band in a larger cell. A hop moves the defect by over 1.5 Å, or changes which anions are bonded to each other. It keeps its charge all the way, and in r²SCAN has a barrier back of at least 0.15 eV. Ways on which the charge leaves for a band weren't aimed at, and don't count. A move of under 2.5 Å counts only if the ion both loses a metal and gains one. Changing places with an O was hardly searched. A hop may only cross the void that it's in, and leaving that can take several times as much, so the lowest doesn't show how mobile it is. Its hops were aimed at places between the film's atoms. Most leave its own site vacant, though an O may move in. Those by way of a second vacancy, which may be far lower, weren't searched. A hop's barrier is r²SCAN's highest saddle over the start, with no zero-point energy or correction for images. Where it has several, those within 0.1 eV of that one were tested too, and some lower ones, as where its prefactor is large. Its rate adds the waiting time over any of them that lengthens the wait by a quarter or more in some method. An untested one may still be the slowest. A rate is along that one way, and counts no time in any minimum but the start. A hop's end may fall further. A single hop may be undone, so these aren't the activation energies of diffusion. Climbing-image nudged elastic bands (NEBs) ran towards the likeliest neighbouring minima. A saddle was sought at each hump, and any that converged was relaxed down both sides, until saddles, or NEBs with no hump, joined the two ends, or a few rounds had run. The lowest hops found are given, with each sort of end in turn. Rates are from harmonic transition-state theory with quantum modes and no thermal expansion, times Skodje and Truhlar's tunnelling factor for a parabolic barrier. A prefactor is one saddle's rate divided by exp(−barrier/kT), so it includes the zero-point energy, which the barrier leaves out. Every method's rate has r²SCAN's prefactor, in which any other mode within 15 cm⁻¹ of zero counts as 15. The modes are the whole cell's, at the lower cutoff. Structures and charges are r²SCAN's. A way that was still unjoined after a few rounds of NEBs was dropped, unless those put it under every joined hop, in which case more were run. In, Ga and Zn count as bonded to O, F or N within 2.65, 2.35 and 2.5 Å, and to Cl within 0.35 more. Two anions are bonded within 2.1 Å, or 2.3 with Cl. A metal's count of O leaves out an added O₂. Its bond to O is broken or made if it passes that length by 0.15 Å on both sides.", "film's_making": "The film is modelled by 7 cubic, periodic and stoichiometric cells of 150 atoms, with no surface and no hydrogen of their own. A learned potential cooled each from a melt, at 30 K/ps from 1,900 to 700 K, at no pressure. Most compositions were cooled more slowly, but those like this one then tend to crystallise. 1 more of this film's cells was dropped for beginning to crystallise. r²SCAN relaxed the cells to zero pressure, though a cube keeps a shear stress of about 1 GPa, and aged them: it put a vacancy (neutral, and +2) or a proton at each O, or a hydride beside each metal atom, relaxed, undid that and relaxed again, and kept any form that was over 0.04 eV lower with no O–O or metal–metal bond. A wider search can still find lower ones. A sputtered or ALD film isn't made so, and its structure may differ.", "known_errors": "At 14 sites of seven such defects in two compositions, r²SCAN's search was repeated with about twice the starts and paths. Two, of F and Cl in an O's place, found lower starts and hadn't ended. Of the others' 14 lowest barriers, eight stayed within 0.05 eV, and six fell, by 3 to 23%, so a lower hop is often missed. Converged again in cells four times as large, in r²SCAN at the lower cutoff, 13 barriers moved by 0.06 eV (root mean square; 4% of their mean), and one of them by about 20%. Another, which moves 26 atoms, didn't converge there. At the same structures, 94 r²SCAN barriers, none of them O₂'s, differed in VASP by 0.05 eV (root mean square; 4% of their mean), and the oxide ion's by 9%. Against the RPA at the same structures, 131 barriers of F, Cl, N₂ and the oxide ion differed by 8% in r²SCAN, 4% in HSE06, 5% in DD-PBE0 and 14% in HISS (root mean squares, over their mean of 1.3 eV). These defects' prefactors weren't tested, and nor was the harmonic approximation.", "lab_check": "We know of no measured barrier or rate that is surely this defect's, so these values are unchecked.", "cell": {"atoms": "Ga12 Zn60 O78", "side_Å": 12.29, "film's_density_g/cm³": 5.27}, "site": "cell 7, site 147 (Zn4), an O that was chosen at random, apart from its cell's others", "charges": [{"charge": "+1", "start": {"it_is": "a fluoride ion", "its_anions": [{"atom": "F", "its_metals_(and_how_many_O_each_has)": "Zn at 2.07 Å (3 O), Zn at 2.12 Å (3 O), Zn at 2.19 Å (3 O)", "Bader_charge_e": -0.8}]}, "search": "18 relaxations at neighbouring places, 13 NEBs and 10 saddles, some of which may be the same", "hops": [{"hop": "F moves to another place", "its_move_Å": 3.52, "its_metals": {"kept": "Zn", "lost": "Zn2", "gained": "Zn3"}, "from_its_site_at_the_start_and_the_end_Å": [0.2, 3.5], "an_O_ends_within_1_Å_of_where_it_was": false, "saddles_on_the_way": 3, "film's_change": {"furthest_move": "F by 3.52 Å", "move_over_0.5_Å": "1 F, 3 O and 1 Zn", "bonds_broken": "3 Zn–O", "bonds_made": "7 Zn–O"}, "saddle": {"its_unstable_mode_moves_most": "F", "its_anions": [{"atom": "F", "its_metals_(and_how_many_O_each_has)": "Zn at 1.94 Å (3 O), Zn at 1.97 Å (3 O)", "Bader_charge_e": -0.8}], "atoms_within_3.5_Å_of_the_moving_F_xyz": "F 0.00 0.00 0.00; Zn 1.40 1.06 0.81; Zn -0.86 -0.71 -1.62; O -2.37 -0.53 -0.47; O 2.07 -0.77 1.63; Zn -2.46 1.45 -0.17; O 2.22 1.70 -0.79; O 0.59 1.36 2.54; Zn -1.20 0.58 2.63; O 0.56 -0.30 -2.89; Zn 1.41 -2.57 1.55; Zn -2.61 -1.87 0.93; Zn 2.22 0.46 -2.48", "imaginary_wavenumber_cm⁻¹": 98}, "end": {"it_is": "a fluoride ion", "its_anions": [{"atom": "F", "its_metals_(and_how_many_O_each_has)": "Zn at 2.12 Å (4 O), Zn at 2.12 Å (3 O), Zn at 2.20 Å (4 O), Zn at 2.25 Å (4 O)", "Bader_charge_e": -0.8}]}, "end_over_the_start_eV": {"r²SCAN": 0.93, "HSE06": 1.01, "DD-PBE0": 1.01, "HISS": 1.1, "HSE06, relaxed": 1.01}, "barrier_eV": {"r²SCAN": 1.55, "HSE06": 1.62, "DD-PBE0": 1.62, "HISS": 1.68, "HSE06, relaxed": 1.62}, "barrier's_range_across_methods": {"eV": 0.13, "percent_of_their_mean": 8}, "zero-point_change_eV": 0.02, "rates": {"100 °C": {"prefactor_THz": 0.2, "log10_of_the_rate_per_second": {"r²SCAN": -9.7, "HSE06": -10.6, "DD-PBE0": -10.7, "HISS": -11.4, "HSE06, relaxed": -10.6}, "range_in_decades": 1.8}, "250 °C": {"prefactor_THz": 0.21, "log10_of_the_rate_per_second": {"r²SCAN": -3.6, "HSE06": -4.3, "DD-PBE0": -4.3, "HISS": -4.9, "HSE06, relaxed": -4.3}, "range_in_decades": 1.3}, "400 °C": {"prefactor_THz": 0.22, "log10_of_the_rate_per_second": {"r²SCAN": -0.3, "HSE06": -0.8, "DD-PBE0": -0.8, "HISS": -1.3, "HSE06, relaxed": -0.8}, "range_in_decades": 1.0}}}], "barriers_of_the_other_hops_that_were_found,_in_r²SCAN_at_the_lower_cutoff_eV": [2.49, 3.24], "notes": ["r²SCAN's search also met a minimum 0.41 eV under the start, with the defect 3.1 Å away and 3 of the atoms moved by over 0.5 Å."]}], "note_on_the_runs": "A run of rough relaxations has up to four, with the time of all and the steps of the longest.", "run_times": ["rough r²SCAN relaxations of a search, in our DFT code, 5 runs (150 atoms): 308 to 665 s each on 4 vCPUs (AMD EPYC).", "rough r²SCAN bands, with their saddles and descents, in our DFT code, 13 runs (150 atoms): 229 to 1,610 s each on 4 vCPUs (AMD EPYC, AMD EPYC 9755, Intel Xeon).", "r²SCAN saddle search and single point, in our DFT code (150 atoms): 178 s on 8 vCPUs (AMD EPYC).", "single points in HSE06, DD-PBE0, HISS, with the search for lower states, in our DFT code, 2 runs (150 atoms): 38 to 42 s each on one H100.", "HSE06 saddle search and single point, in our DFT code (150 atoms): 26 s on one H100.", "r²SCAN relaxation and single point, in our DFT code (150 atoms): 417 s on 8 vCPUs (Intel Xeon).", "HSE06 relaxation and single point, in our DFT code (150 atoms): 20 s on one H100.", "the whole cell's rough r²SCAN force constants, by finite differences, in our DFT code, 2 runs (150 atoms): 150 to 163 s each on one H100."]}